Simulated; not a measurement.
{"series": "Pairs of a vacancy of B with a defect on a site of N in zinc-blende BN, at the charge 0", "what_changes": "the partner", "about": "These values are gathered from the members' own records, and the series may have further members that aren't given here. A pair of members is compared in the methods that have both. The methods disagree on it if two put it in opposite orders, each by more than any stated margin, and it's otherwise too close to tell if one is within that margin. Signs are counted likewise. A percentage is null where the mean size is within the margin. Agreement between methods doesn't show that they're right.", "quantities": [{"quantity": "the relaxation volume, in Å³", "methods_and_checks": ["Plane-wave PAW DFT, from supercells' stresses, with each method on its own lattice. Against measurements, and as a share of their mean size, HSE06 missed the volumes of 12 dopants in Si, Ge, GaAs and diamond by 20% on average, the pressure shifts of 16 levels in Si, Ge, GaAs and InP by 19%, and the traceless dipoles of 6 defects in Si and diamond by 26%, with every clear sign right. Most of those levels' shifts are largely the band's own. No other host was checked, and so no oxide or nitride."], "members": [{"member": "C on a site of N", "HSE06": 2.5, "DD-r²SCAN": 2.5, "r²SCAN": 2.5}, {"member": "O on a site of N", "HSE06": 0.7, "DD-r²SCAN": 0.6, "r²SCAN": 0.7}, {"member": "a vacancy of N", "HSE06": 3.8, "DD-r²SCAN": 3.8, "r²SCAN": 3.7}], "agreement": {"margin": 0.7, "all methods": {"on_each_member's_sign": {"agree": 2, "disagree": 0, "too_close_to_tell": 1}, "on_each_pair's_order": {"agree": 3, "disagree": 0}}, "DD-r²SCAN against HSE06": {"on_each_member's_sign": {"agree": 2, "disagree": 0, "too_close_to_tell": 1}, "on_each_pair's_order": {"agree": 3, "disagree": 0}, "mean_difference": -0.0333, "mean_absolute_difference_as_percent_of_the_mean_size": 1.4, "mean_absolute_difference_in_changes_between_members_as_percent_of_their_mean_size": 3.2}, "r²SCAN against HSE06": {"on_each_member's_sign": {"agree": 2, "disagree": 0, "too_close_to_tell": 1}, "on_each_pair's_order": {"agree": 3, "disagree": 0}, "mean_difference": -0.0333, "mean_absolute_difference_as_percent_of_the_mean_size": 1.4, "mean_absolute_difference_in_changes_between_members_as_percent_of_their_mean_size": 3.2}}}]}